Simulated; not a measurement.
{"film": "amorphous In–Zn oxide (In:Zn = 1:1)", "defect": "an added N₂ molecule", "series": "N₂ molecules in amorphous In–Zn oxide (In:Zn = 1:1), from site to site", "method": "Plane-wave PAW DFT in our DFT code, at the one k-point (¼, ¼, ¼) and at the film's own fixed lattice. r²SCAN found the structures, with the middle of a smooth cutoff at 330 eV in the searches and then at 540 eV. HSE06, DD-PBE0 and HISS are single points at those structures, at 510 eV. DD-PBE0 has 1/ε∞ = 0.248 of exact exchange, by the film's calculated ε∞, and HISS is a double range-separated hybrid. An even number of electrons was relaxed without spin, and then tested for a lower magnetic state in r²SCAN, but not in the hybrids. \"HSE06, relaxed\" is no single point, but has each structure converged again in HSE06. At each charge DFT relaxed starting structures about the site. Where a first round of those gave a form of the wanted sort, with an even number of electrons, a learned potential proposed more. The lowest form of that sort was taken, which needn't be the lowest in the cell. Where hops were searched, it then settled, step by step, into any lower minimum that it reaches with its charge kept, either over less than 0.2 eV or, if that minimum is no hop away, by a way no higher than its lowest hop. The film wasn't annealed about it. Only whole, neutral N₂ was searched. The first starts lay within about 3.5 Å of the chosen O, and were followed wherever they relaxed to. No dispersion correction was added, which would lower a molecule's energy in the film. Its turning and rattling are treated as harmonic vibrations, which is crude in a wide void. A hop moves the defect by over 1.5 Å, or changes which anions are bonded to each other. It keeps its charge all the way, and in r²SCAN has a barrier back of at least 0.15 eV. Ways on which the charge leaves for a band weren't aimed at, and don't count. A hop may only cross the void that it's in, and leaving that can take several times as much, so the lowest doesn't show how mobile it is. It starts beside its cell's widest void, so the barriers to leaving that are probably higher than those between narrower places. A hop's barrier is r²SCAN's highest saddle over the start, with no zero-point energy or correction for images. Where it has several, those within 0.1 eV of that one were tested too, and some lower ones, as where its prefactor is large. Its rate adds the waiting time over any of them that lengthens the wait by a quarter or more in some method. An untested one may still be the slowest. A rate is along that one way, and counts no time in any minimum but the start. A hop's end may fall further. A single hop may be undone, so these aren't the activation energies of diffusion. Climbing-image nudged elastic bands (NEBs) ran towards the likeliest neighbouring minima. A saddle was sought at each hump, and any that converged was relaxed down both sides, until saddles, or NEBs with no hump, joined the two ends, or a few rounds had run. The lowest hops found are given, with each sort of end in turn. Rates are from harmonic transition-state theory with quantum modes and no thermal expansion, times Skodje and Truhlar's tunnelling factor for a parabolic barrier. A prefactor is one saddle's rate divided by exp(−barrier/kT), so it includes the zero-point energy, which the barrier leaves out. Every method's rate has r²SCAN's prefactor, in which any other mode within 15 cm⁻¹ of zero counts as 15. The modes are the whole cell's, at the lower cutoff. Structures and charges are r²SCAN's. A way that was still unjoined after a few rounds of NEBs was dropped, unless those put it under every joined hop, in which case more were run. In, Ga and Zn count as bonded to O, F or N within 2.65, 2.35 and 2.5 Å, and to Cl within 0.35 more. Two anions are bonded within 2.1 Å, or 2.3 with Cl. A metal's count of O leaves out an added O₂. Its bond to O is broken or made if it passes that length by 0.15 Å on both sides.", "film's_making": "The film is modelled by 7 cubic, periodic and stoichiometric cells of 162 atoms, with no surface and no hydrogen of their own. A learned potential cooled each from a melt, at 10 K/ps from 1,900 to 700 K, at no pressure. 5 more of this film's cells were dropped for beginning to crystallise. r²SCAN relaxed the cells to zero pressure, though a cube keeps a shear stress of about 1 GPa, and aged them: it put a vacancy (neutral, and +2) or a proton at each O, or a hydride beside each metal atom, relaxed, undid that and relaxed again, and kept any form that was over 0.04 eV lower with no O–O or metal–metal bond. A wider search can still find lower ones. A sputtered or ALD film isn't made so, and its structure may differ.", "known_errors": "At 14 sites of seven such defects in two compositions, r²SCAN's search was repeated with about twice the starts and paths. Two, of F and Cl in an O's place, found lower starts and hadn't ended. Of the others' 14 lowest barriers, eight stayed within 0.05 eV, and six fell, by 3 to 23%, so a lower hop is often missed. Converged again in cells four times as large, in r²SCAN at the lower cutoff, 13 barriers moved by 0.06 eV (root mean square; 4% of their mean), and one of them by about 20%. Another, which moves 26 atoms, didn't converge there. At the same structures, 94 r²SCAN barriers, none of them O₂'s, differed in VASP by 0.05 eV (root mean square; 4% of their mean), and the oxide ion's by 9%. Against the RPA at the same structures, 131 barriers of F, Cl, N₂ and the oxide ion differed by 8% in r²SCAN, 4% in HSE06, 5% in DD-PBE0 and 14% in HISS (root mean squares, over their mean of 1.3 eV). These defects' prefactors weren't tested, and nor was the harmonic approximation.", "lab_check": "We know of no measured barrier or rate that is surely this defect's, so these values are unchecked.", "cell": {"atoms": "In36 Zn36 O90", "side_Å": 12.78, "film's_density_g/cm³": 6.32}, "site": "cell 6, site 138, an O that was chosen beside its cell's widest void", "charges": [{"charge": "0", "start": {"it_is": "an N₂ molecule", "bonds": ["N–N at 1.097 Å"], "its_anions": [{"atom": "N", "its_metals_(and_how_many_O_each_has)": "Zn at 2.22 Å (4 O)", "Bader_charge_e": -0.1}, {"atom": "N", "its_metals_(and_how_many_O_each_has)": "none", "Bader_charge_e": -0.06}]}, "search": "12 relaxations at neighbouring places, 18 NEBs and 14 saddles, some of which may be the same", "hops": [{"hop": "N₂ moves to another place", "its_move_Å": 4.85, "saddles_on_the_way": 3, "at_the_highest": "a rearrangement on the way", "film's_change": {"furthest_move": "N by 5.17 Å", "move_over_0.5_Å": "2 N, 2 Zn, 2 In and 2 O", "bonds_broken": "1 In–O and 3 Zn–O", "bonds_made": "1 In–O and 4 Zn–O"}, "saddle": {"its_unstable_mode_moves_most": "Zn", "bonds": ["N–N at 1.104 Å"], "its_anions": [{"atom": "N", "its_metals_(and_how_many_O_each_has)": "Zn at 2.32 Å (4 O), Zn at 2.43 Å (4 O), In at 2.62 Å (5 O)", "Bader_charge_e": -0.19}, {"atom": "N", "its_metals_(and_how_many_O_each_has)": "none", "Bader_charge_e": 0.02}], "moving_O's_metals": "Zn at 1.96 Å (4 O), In at 2.07 Å (5 O), In at 2.16 Å (6 O), Zn at 2.37 Å (5 O)", "atoms_within_3.5_Å_of_the_moving_O_xyz": "O 0.00 0.00 0.00; Zn -0.50 0.03 -1.90; In 0.30 -1.97 0.59; In 0.16 2.15 -0.02; Zn -1.69 0.36 1.63; O -1.93 1.90 0.40; Zn 2.76 0.20 -0.39; O -1.04 -1.50 2.17; O 2.11 1.78 -1.00; O 2.51 -1.55 -0.02; O -0.25 2.00 -2.16; O 0.24 -2.95 -1.31; O -1.92 -1.25 -2.31; O 0.88 -0.76 -3.07; O -0.45 1.13 3.05; Zn 1.87 -2.11 -2.04", "imaginary_wavenumber_cm⁻¹": 80}, "end": {"it_is": "an N₂ molecule", "bonds": ["N–N at 1.105 Å"], "its_anions": [{"atom": "N", "its_metals_(and_how_many_O_each_has)": "Zn at 2.36 Å (4 O), Zn at 2.48 Å (4 O), In at 2.51 Å (5 O)", "Bader_charge_e": -0.19}, {"atom": "N", "its_metals_(and_how_many_O_each_has)": "none", "Bader_charge_e": 0.01}]}, "end_over_the_start_eV": {"r²SCAN": 0.85, "HSE06": 0.96, "DD-PBE0": 0.96, "HISS": 1.16, "HSE06, relaxed": 0.93}, "barrier_eV": {"r²SCAN": 1.64, "HSE06": 1.79, "DD-PBE0": 1.79, "HISS": 1.98, "HSE06, relaxed": 1.77}, "barrier's_range_across_methods": {"eV": 0.34, "percent_of_their_mean": 19}, "repeats": [{"method": "Exact exchange with RPA correlation in our DFT code, on r²SCAN's orbitals, with a screening cutoff of 200 eV and at the same k-point and structures. The program warns of so coarse a mesh, but in one InGaZnO₄ cell a 2×2×2 one moved a level and two barriers of vacancies or H by under 0.01 eV (about 1% of a barrier).", "barrier_eV": 1.76}], "zero-point_change_eV": -0.07, "other_saddles_that_slow_it": [{"over_r²SCAN's_highest_eV": {"r²SCAN": -0.04, "HSE06": -0.17, "DD-PBE0": -0.17, "HISS": -0.32}, "imaginary_wavenumber_cm⁻¹": 101, "zero-point_change_eV": -0.03, "prefactor_THz": {"100 °C": 640.0, "250 °C": 650.0, "400 °C": 660.0}}], "rates": {"100 °C": {"prefactor_THz": 1100.0, "log10_of_the_rate_per_second": {"r²SCAN": -7.2, "HSE06": -9.1, "DD-PBE0": -9.1, "HISS": -11.7, "HSE06, relaxed": -8.8}, "range_in_decades": 4.5}, "250 °C": {"prefactor_THz": 930.0, "log10_of_the_rate_per_second": {"r²SCAN": -1.0, "HSE06": -2.3, "DD-PBE0": -2.2, "HISS": -4.1, "HSE06, relaxed": -2.1}, "range_in_decades": 3.1}, "400 °C": {"prefactor_THz": 850.0, "log10_of_the_rate_per_second": {"r²SCAN": 2.5, "HSE06": 1.5, "DD-PBE0": 1.5, "HISS": 0.1, "HSE06, relaxed": 1.7}, "range_in_decades": 2.4}}, "notes": ["Its rates count the other saddle given too, while the barrier and the prefactor beside them are those of r²SCAN's highest alone. A height over it is from single points at both saddles, as the search left them, with spin tested only at a narrow gap. Relaxed HSE06 takes HSE06's."]}], "barriers_of_the_other_hops_that_were_found,_in_r²SCAN_at_the_lower_cutoff_eV": [1.76]}], "note_on_the_runs": "A run of rough relaxations has up to four, with the time of all and the steps of the longest.", "run_times": ["rough r²SCAN relaxations of a search, in our DFT code, 3 runs (164 atoms): 523 to 618 s each on 4 vCPUs (AMD EPYC).", "rough r²SCAN bands, with their saddles and descents, in our DFT code, 18 runs (164 atoms): 268 to 4,688 s each on 4 vCPUs (AMD EPYC, Intel Xeon).", "r²SCAN saddle search and single point, in our DFT code (164 atoms): 702 s on 8 vCPUs (Intel Xeon).", "single points in HSE06, DD-PBE0, HISS, with the search for lower states, in our DFT code, 2 runs (164 atoms): 39 to 49 s each on one H100.", "HSE06 saddle search and single point, in our DFT code (164 atoms): 41 s on one H100.", "r²SCAN relaxation and single point, in our DFT code (164 atoms): 548 s on 8 vCPUs (Intel Xeon).", "HSE06 relaxation and single point, in our DFT code (164 atoms): 29 s on one H100.", "the whole cell's rough r²SCAN force constants, by finite differences, in our DFT code, 3 runs (164 atoms): 193 to 208 s each on one H100.", "single point with r²SCAN, then the RPA, in our DFT code, 2 runs (164 atoms): 89 to 90 s each on one H100.", "single points in r²SCAN, HSE06, DD-PBE0, HISS, with the search for lower states, in our DFT code, 2 runs (164 atoms): 43 to 57 s each on one H100."]}